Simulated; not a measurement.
{"reaction": "RuF5 + AlH(CH3)2 → RuHF4 + Al(CH3)2F", "what": "Exchange of ligands in the gas: F on Ru changes places with H on the Al of AlH(CH3)2.", "about": "One reaction of two uncharged molecules in the gas. The first is a precursor for atomic layer or chemical vapour deposition, a fragment of one or the product of its earlier exchanges, and the other a co-reactant, etchant, by-product or radical that it may meet. Such reactions run where doses overlap, and are only analogues of those on a surface. The reaction was listed by rule, so the same pair may react faster in another way, and its molecules may never have been made. Each is taken as a monomer, though some, such as BH3 and many of Al's, dimerise. Formulas show which atoms are joined, and no multiple bonds.", "method": {"program": "PySCF 2.15.1, in Gaussian basis sets with density fitting. Elements beyond Kr have scalar-relativistic core potentials, and lighter ones no relativity.", "search": "The learned potential OrbMol-v2 searched each molecule's shapes, conformers and spins. It sought the path from random guesses with the bonds half made, and by drawing the free molecules together, and followed each saddle down on both sides. Isomers of one complex are taken to interconvert freely.", "structures": "The lowest few forms of each molecule and the lowest path's saddles were relaxed in ωB97X-D3(BJ), in def2-TZVP with def2-SVP on C and H. So were that path's intermediates, and the reactants' complex and the deepest one where the potential binds them by over 34 kJ/mol, in one whole spin. That functional also gave the harmonic vibrations (by finite differences), the dipoles, the Mayer bond orders and the Hirshfeld charges, whose free atoms are spherical, spin-restricted Hartree–Fock ones. A structure that is marked as repeated is ωB97X-V's instead, as are its vibrations.", "energies": "Single points on those structures in def2-TZVPD, with no counterpoise correction. ωB97M-V is the main method, and each molecule has the spin that is lowest in it. Open shells are unrestricted, and so is a singlet saddle, pair's complex or molecule with a partly filled d shell, where ωB97X-D3(BJ) finds that lower. Those states were tested for stability only in that functional, from which the others start. The d⁰ molecules of Cr, Ru and Os were tested too, unless a doubt says otherwise, but are taken as open shells only where all four functionals prefer that by 8 kJ/mol or more, since exact exchange favours it. Other singlet molecules are restricted and untested. r²SCAN has no exact exchange, and usually puts barriers too low. Spin–orbit coupling is left out, but for the levels of free O, OH and halogen atoms, which are from separate first-order PBE0 runs in our DFT code.", "CCSD(T)": "On restricted Hartree–Fock orbitals with a frozen core, in def2-TZVPP, plus MP2's change on going to def2-QZVPP. It isn't extrapolated to a complete basis. Transition metals' outer s and p shells, and the d shells of Ga to Br and In to I, are correlated in these valence bases with no counterpoise correction, which overbinds their saddles and complexes (by up to 26 kJ/mol, or 39%, in a few tests in MP2).", "thermal_terms": "Ideal gases at 1 bar, of rigid rotors with unscaled harmonic vibrations, each in one conformer. The entropy of modes under about 100 cm⁻¹ is damped by Grimme's formula. All the methods share these terms.", "rates": "Transition-state theory from the free reactants over each saddle, with Eckart's tunnelling. That is in series with their meeting, as hard spheres 5 Å across, and with the products' parting, by detailed balance with such a meeting (or for a single product, with its falling apart at kT/h). They're forward rates, in the limit of high pressure, with any complex in a steady state. An error of 10 kJ/mol changes one eightfold at 300 °C. The shared entropies' error can be tenfold too, and isn't in the spread."}, "known_errors": ["Against measurements on small molecules, ωB97M-V missed three of our five marks. Its reaction enthalpies are off by 7 kJ/mol on average (8%) in 27 cases with no transition metal, which passed, and by 20 (24%) in 14 with one, which missed. Its 16 rates of abstraction are off threefold on average, which passed. Its 12 other rates are off twentyfold, and their changes between like cases by 106%, which missed. The worst are its only two of transition metals: Ti(NMe2)4 with NH3 is ten million times too slow, for no known reason, and Fe(CO)4 with H2, which changes spin, 20,000 times too fast. Its 20 activation energies are off by 7 kJ/mol (42%), which missed. In that order CCSD(T), which lacks that Ti case, is off by 6%, 16%, elevenfold, eightfold and 21%. Four more cases have no calculated rate. Nearly all the rates are of silanes and germanes, and none is of Mo, W, Ru, Rh or Ir, nor of an exchange between centres, a silylation, an addition to an oxo or a transfer of O.", "In 47 random cases with a rate, most of them small, a separate search from other random starts gave one over ten times higher in 1 (2%), by 300,000 times, and over ten times lower in 2.", "DFT refines only the potential's lowest saddle for a stage, unless that fails. "], "molecules": {"RuF5": {"spin": "quartet", "reacting_bonds": ["Ru–F 1.83 Å, order 0.89"], "charges_e": ["Ru +1.02"], "dipole_D": 0.68, "symmetry_number": 4}, "AlH(CH3)2": {"spin": "singlet", "reacting_bonds": ["Al–H 1.59 Å, order 0.94"], "charges_e": ["Al +0.55"], "dipole_D": 0.75, "symmetry_number": 2}, "RuHF4": {"spin": "quartet", "reacting_bonds": ["Ru–H 1.55 Å, order 0.93"], "charges_e": ["Ru +0.88"], "dipole_D": 0.58, "symmetry_number": 4}, "Al(CH3)2F": {"spin": "singlet", "reacting_bonds": ["Al–F 1.67 Å, order 1.06"], "charges_e": ["Al +0.65"], "dipole_D": 1.97, "symmetry_number": 2}}, "reaction_enthalpy_at_298_K_kJ_mol": {"ωB97M-V": -289.7, "PW6B95-D3(BJ)": -282.2, "PBE0-D3(BJ)": -277.0, "r²SCAN-D4": -259.3, "CCSD(T)": -298.5, "range": "39.2 kJ/mol, 14% of their mean size", "signs": "agree"}, "of_which_zero_point_kJ_mol": 3.8, "reaction_entropy_at_298_K_J_mol_K": 5.6, "ωB97M-V_reaction_free_energy_at_1_bar_kJ_mol": {"100 °C": -291.7, "200 °C": -292.1, "300 °C": -292.4, "400 °C": -292.7}, "paths": [{"whole_spin": "quartet", "tries": 64, "path": "The lowest found. A lower one may exist.", "stages": [{"no_barrier": "On the potential the free reactants can fall together into the products' complex with no barrier. ωB97X-D3(BJ) single points at 24 places on that approach, from +0 to -362 kJ/mol over those molecules in their lowest spins, show none over 4 kJ/mol, though one between two of them wouldn't show, and that functional and basis tend to bind more than ωB97M-V does."}]}], "rates": {"no_saddle": "The methods enter only by the reaction's free energy, so their agreement says nothing of the rate's error.", "°C": [100, 200, 300, 400], "log10_rate_constant_cm3_per_molecule_and_s": {"hard spheres": [-9.5, -9.4, -9.4, -9.4]}, "ωB97M-V_log10_chance_per_collision": [0.0, 0.0, 0.0, 0.0], "ωB97M-V_limited_at_300_°C_by": "the reactants' meeting, so this is only a ceiling, and the need to line up can make the real rate far lower"}, "doubts": ["Some of these results are doubtful; see the notes after them."], "notes_on_the_results": {"doubts": ["At 100 °C and 1 bar a complex's free energy in ωB97M-V is 139 kJ/mol under both the free reactants' and the products'. So once collisions have cooled it the pair can be held there, and the products may come far more slowly than this rate, which counts only free reactants."]}, "run_times": ["search over shapes, conformers and spins, with the learned potential OrbMol-v2, 4 runs (6 to 10 atoms): 15 to 32 s each on 4 vCPUs (AMD EPYC).", "ωB97X-D3(BJ) relaxations and vibrations, and single points in four functionals, in PySCF, 2 runs (6 atoms): 1,166 to 4,537 s each on 16 vCPUs (AMD EPYC).", "ωB97X-D3(BJ) relaxations and vibrations, and single points in four functionals, in PySCF, 2 runs (10 atoms): 106 to 127 s each on 4 vCPUs (AMD EPYC).", "search for a reaction's path, with the learned potential OrbMol-v2 (16 atoms): 337 s on 16 vCPUs (AMD EPYC).", "ωB97X-D3(BJ) single points along a path, in PySCF (16 atoms): 1,569 s on 16 vCPUs (Intel Xeon).", "ωB97X-D3(BJ) relaxation of a complex, its vibrations, and single points in four functionals, in PySCF (16 atoms): 1,973 s on 16 vCPUs (Intel Xeon).", "ωB97X-V relaxation of a complex, its vibrations, and single points in four functionals, in PySCF (16 atoms): 2,143 s on 32 vCPUs (AMD EPYC).", "CCSD(T) in a triple-zeta basis, and MP2 in that and a quadruple-zeta one, in PySCF, 2 runs (6 atoms): 1,188 to 1,750 s each on 16 vCPUs (AMD EPYC, Intel Xeon).", "CCSD(T) in a triple-zeta basis, and MP2 in that and a quadruple-zeta one, in PySCF (10 atoms): 158 s on 4 vCPUs (AMD EPYC).", "CCSD(T) in a triple-zeta basis, and MP2 in that and a quadruple-zeta one, in PySCF (10 atoms): 176 s on 8 vCPUs (AMD EPYC)."]}